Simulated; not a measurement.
{"series": "The (110) films of CoAl (CsCl type), with H on the upper face", "what_changes": "the thickness", "about": "These values are gathered from the members' own records, and the series may have further members that aren't given here. A pair of members is compared in the methods that have both. The methods disagree on it if two put it in opposite orders, each by more than any stated margin, and it's otherwise too close to tell if one is within that margin. Signs are counted likewise. A percentage is null where the mean size is within the margin. Agreement between methods doesn't show that they're right.", "quantities": [{"quantity": "the ballistic conductance per area along [001], in 1/(fΩ m²)", "methods_and_checks": ["Plane-wave DFT in VASP, for perfect, free-standing cuts through the crystal, relaxed in PBEsol, and scaled to each other method's lattice. The cover has one atom in each repeat of the bare film, or 8.9 per nm². It's perfectly ordered, so it changes the bands but scatters nothing. Its atoms lie 2.8 Å apart, in rows that are 4.0 Å apart and run at 0° to [001] and 90° to [1-10]. Sizes are nominal. The ballistic conductance counts the open channels at 300 K, and isn't a resistivity. It hasn't been checked against measurements."], "members": [{"member": "0.80 nm, of Al4Co4H", "PBEsol": 0.704, "r²SCAN": 0.764, "RPBE": 0.684}, {"member": "1.20 nm, of Al6Co6H", "PBEsol": 0.542, "r²SCAN": 0.582, "RPBE": 0.524}], "agreement": {"margin": 0.01, "all methods": {"on_each_member's_sign": {"agree": 2, "disagree": 0}, "on_each_pair's_order": {"agree": 1, "disagree": 0}}, "r²SCAN against PBEsol": {"on_each_member's_sign": {"agree": 2, "disagree": 0}, "on_each_pair's_order": {"agree": 1, "disagree": 0}, "mean_difference": 0.05, "mean_absolute_difference_as_percent_of_the_mean_size": 8.0, "mean_absolute_difference_in_changes_between_members_as_percent_of_their_mean_size": 12.3}, "RPBE against PBEsol": {"on_each_member's_sign": {"agree": 2, "disagree": 0}, "on_each_pair's_order": {"agree": 1, "disagree": 0}, "mean_difference": -0.019, "mean_absolute_difference_as_percent_of_the_mean_size": 3.0, "mean_absolute_difference_in_changes_between_members_as_percent_of_their_mean_size": 1.2}}}, {"quantity": "the ballistic conductance per area along [1-10], in 1/(fΩ m²)", "methods_and_checks": ["Plane-wave DFT in VASP, for perfect, free-standing cuts through the crystal, relaxed in PBEsol, and scaled to each other method's lattice. The cover has one atom in each repeat of the bare film, or 8.9 per nm². It's perfectly ordered, so it changes the bands but scatters nothing. Its atoms lie 2.8 Å apart, in rows that are 4.0 Å apart and run at 0° to [001] and 90° to [1-10]. Sizes are nominal. The ballistic conductance counts the open channels at 300 K, and isn't a resistivity. It hasn't been checked against measurements."], "members": [{"member": "0.80 nm, of Al4Co4H", "PBEsol": 0.521, "r²SCAN": 0.511, "RPBE": 0.503}, {"member": "1.20 nm, of Al6Co6H", "PBEsol": 0.432, "r²SCAN": 0.414, "RPBE": 0.414}], "agreement": {"margin": 0.01, "all methods": {"on_each_member's_sign": {"agree": 2, "disagree": 0}, "on_each_pair's_order": {"agree": 1, "disagree": 0}}, "r²SCAN against PBEsol": {"on_each_member's_sign": {"agree": 2, "disagree": 0}, "on_each_pair's_order": {"agree": 1, "disagree": 0}, "mean_difference": -0.014, "mean_absolute_difference_as_percent_of_the_mean_size": 2.9, "mean_absolute_difference_in_changes_between_members_as_percent_of_their_mean_size": 9.0}, "RPBE against PBEsol": {"on_each_member's_sign": {"agree": 2, "disagree": 0}, "on_each_pair's_order": {"agree": 1, "disagree": 0}, "mean_difference": -0.018, "mean_absolute_difference_as_percent_of_the_mean_size": 3.8, "mean_absolute_difference_in_changes_between_members_as_percent_of_their_mean_size": 0.0}}}, {"quantity": "the adsorption energy over half a molecule, in eV", "methods_and_checks": ["Plane-wave DFT in VASP, for perfect, free-standing cuts through the crystal, relaxed in PBEsol, and scaled to each other method's lattice. The cover has one atom in each repeat of the bare film, or 8.9 per nm². It's perfectly ordered, so it changes the bands but scatters nothing. Its atoms lie 2.8 Å apart, in rows that are 4.0 Å apart and run at 0° to [001] and 90° to [1-10]. Sizes are nominal. The ballistic conductance counts the open channels at 300 K, and isn't a resistivity. It hasn't been checked against measurements."], "members": [{"member": "0.80 nm, of Al4Co4H", "PBEsol": -0.92, "r²SCAN": -0.77, "RPBE": -0.54}, {"member": "1.20 nm, of Al6Co6H", "PBEsol": -0.9, "r²SCAN": -0.75, "RPBE": -0.52}], "agreement": {"margin": 0.03, "all methods": {"on_each_member's_sign": {"agree": 2, "disagree": 0}, "on_each_pair's_order": {"agree": 0, "disagree": 0, "too_close_to_tell": 1}}, "r²SCAN against PBEsol": {"on_each_member's_sign": {"agree": 2, "disagree": 0}, "on_each_pair's_order": {"agree": 0, "disagree": 0, "too_close_to_tell": 1}, "mean_difference": 0.15, "mean_absolute_difference_as_percent_of_the_mean_size": 16.5, "mean_absolute_difference_in_changes_between_members_as_percent_of_their_mean_size": null}, "RPBE against PBEsol": {"on_each_member's_sign": {"agree": 2, "disagree": 0}, "on_each_pair's_order": {"agree": 0, "disagree": 0, "too_close_to_tell": 1}, "mean_difference": 0.38, "mean_absolute_difference_as_percent_of_the_mean_size": 41.8, "mean_absolute_difference_in_changes_between_members_as_percent_of_their_mean_size": null}}}]}